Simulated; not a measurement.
{"film": "amorphous In–Ga oxide (In:Ga = 1:5)", "defect": "one H in an oxygen vacancy", "series": "Single H atoms in oxygen vacancies in amorphous In–Ga oxide (In:Ga = 1:5), from site to site", "method": "Plane-wave PAW DFT in our DFT code, at the one k-point (¼, ¼, ¼) and at the film's own fixed lattice. r²SCAN found the structures, with the middle of a smooth cutoff at 330 eV in the searches and then at 540 eV. HSE06, DD-PBE0 and HISS are single points at those structures, at 510 eV. DD-PBE0 has 1/ε∞ = 0.298 of exact exchange, by the film's calculated ε∞, and HISS is a double range-separated hybrid. An even number of electrons was relaxed without spin, and then tested for a lower magnetic state in r²SCAN, but in the hybrids only at saddles with a narrow gap. \"HSE06, relaxed\" is no single point, but has each structure converged again in HSE06. At each charge DFT relaxed starting structures about the site, and for a full shell that stayed there a learned potential proposed more. The lowest form at the site was taken, which needn't be the lowest in the cell. Where hops were searched, it then settled, step by step, into any lower minimum that it reaches with its electrons kept, either over less than 0.2 eV or, if that minimum is no hop away, by a way no higher than its lowest hop. Values are for the settled form unless they say otherwise. Only forms with the H on metal were searched, and a hydroxyl beside trapped electrons may lie lower. Further electrons count as the defect's if a metal within 4.2 Å of the H has a good share of them, so their trap may be a new bond beside it. Some starts at −1 moved metals or an O by 1 to 3 Å to make room for one, and how fast such a form arises is unknown. The learned potential followed up only the first round of those starts, and only where that gave a new or lower form. A hop moves an O or H by over 1.5 Å to another site, or changes what an H is bonded to. It keeps any trapped electrons at every minimum and saddle on its way, and in r²SCAN has a barrier back of at least 0.15 eV. Its barrier is r²SCAN's highest saddle over the start, with no zero-point energy or correction for images. Where it has several, those within 0.1 eV of that one were tested too, and some lower ones, as where its prefactor is large. Its rate adds the waiting time over any of them that lengthens the wait by a quarter or more in some method. An untested one may still be the slowest. A rate is along that one way, and counts no time in any minimum but the start. A hop's end may fall further. A single hop may be undone, so these aren't the activation energies of diffusion. Climbing-image nudged elastic bands (NEBs) ran towards the likeliest neighbouring minima. A saddle was sought at each hump, and any that converged was relaxed down both sides, until saddles, or NEBs with no hump, joined the two ends, or a few rounds had run. The lowest hops found are given, with each sort of end in turn. Rates are from harmonic transition-state theory with quantum modes and no thermal expansion, times Skodje and Truhlar's tunnelling factor for a parabolic barrier. A prefactor is one saddle's rate divided by exp(−barrier/kT), so it includes the zero-point energy, which the barrier leaves out. Every method's rate has r²SCAN's prefactor, in which any other mode within 15 cm⁻¹ of zero counts as 15. The modes are the whole cell's, at the lower cutoff. Structures and charges are r²SCAN's. In, Ga and Zn count as bonded to O within 2.65, 2.35 and 2.5 Å, and to H within 2.45, 2.2 and 2.25. A bond to O is broken or made if it passes that by 0.15 Å on both sides. Coordinates are in Å from the O, the vacant site, the H or the middle of two H.", "film's_making": "The film is modelled by 8 cubic, periodic and stoichiometric cells of 180 atoms, with no surface and no hydrogen of their own. A learned potential cooled each from a melt, at 10 K/ps from 1,900 to 700 K, at no pressure. r²SCAN relaxed the cells to zero pressure, though a cube keeps a shear stress of about 1 GPa, and aged them: it put a vacancy (neutral, and +2) or a proton at each O, or a hydride beside each metal atom, relaxed, undid that and relaxed again, and kept any form that was over 0.04 eV lower with no O–O or metal–metal bond. A wider search can still find lower ones. A sputtered or ALD film isn't made so, and its structure may differ.", "known_errors": "At 34 sites r²SCAN's search was repeated with twice the effort and another seed. Of their 50 lowest barriers, 37 stayed within 0.05 eV. The rest moved by a median of 24%, and three several-fold, mostly as the defect began in another form. At the full cutoff and with opposite finite differences, 12 hops' r²SCAN prefactors moved by 0.08 of a decade (root mean square; 20%), but the harmonic approximation itself wasn't tested. Converged again in cells eight times as large, in r²SCAN at the lower cutoff, 61 barriers moved by 0.10 eV (root mean square; 12% of their mean), and most where the defect rearranges the film widely. Nine more had saddles whose filled level lay over r²SCAN's conduction edge or within 0.3 eV of it, and at least four of those ionised. Even with their electrons kept at the defect, the nine fell by 25% on average (17% in HSE06 at those structures), and two by over 75%. At the same structures, 31 r²SCAN barriers differed in VASP by 0.05 eV (root mean square; 6%). Against the RPA at the same structures, 36 barriers of defects with H were on average 12% lower in r²SCAN, and 7 to 8% in HSE06 and DD-PBE0, while HISS's scattered by 12%. For 24 of bare vacancies, the root mean square difference was 5% in HSE06 and DD-PBE0, 10% in r²SCAN and 14% in HISS.", "lab_check": "We found no measured barrier or rate that is known to be this defect's, so these values are unchecked. Models of films' anneals and transistors' drift that were built on like calculations have missed their tests against measurements.", "cell": {"atoms": "In12 Ga60 O108", "side_Å": 12.97, "film's_density_g/cm³": 5.5}, "site": "cell 1, site 114 (Ga3), an O that was chosen at random, apart from its cell's others", "charges": [{"charge": "+1", "start": {"vacant_O_site_in_the_perfect_film": {"its_metals_(and_how_many_O_each_has)": "Ga at 1.84 Å (4 O), Ga at 1.90 Å (5 O), Ga at 1.98 Å (6 O)", "Bader_charge_e": -1.32, "electron's_potential_energy_over_the_mean_at_O_eV": 0.18}, "hydrogen_is": "H on metal", "hydrogen": [{"nearest_O_Å": 2.408, "its_metals": "Ga at 1.59 Å (3 O), Ga at 2.09 Å (4 O)", "Bader_charge_e": -0.43}]}, "search": "36 relaxations at neighbouring places, 25 NEBs and 29 saddles", "hops": [{"hop": "H moves among the metals", "saddles_on_the_way": 1, "H_moves_Å": [1.85], "film's_change": {"furthest_move": "Ga by 1.56 Å", "move_over_0.5_Å": "1 Ga and 1 In", "bonds_broken": "1 Ga–O", "bonds_made": "1 In–O and 1 Ga–O"}, "saddle": {"its_unstable_mode_moves_most": "Ga", "hydrogen": [{"nearest_O_Å": 2.242, "its_metals": "Ga at 1.51 Å (2 O)", "Bader_charge_e": -0.33}], "atoms_within_3.5_Å_of_the_moving_H_xyz": "H 0.00 0.00 0.00; Ga 0.76 -0.63 -1.15; O 0.45 1.55 1.55; Ga -1.00 0.51 2.11; O -0.80 -1.43 1.97; O -0.05 -2.04 -1.92; O 2.08 0.15 -2.08; O -1.37 0.14 -2.79; Ga -1.86 -1.60 -1.94; O -1.57 2.55 -1.24; Ga 0.50 3.15 0.57; O 0.96 2.90 -1.20; Ga -2.68 1.17 -1.72; O -3.23 -0.53 -1.17; Ga -1.35 -3.00 1.14; O 2.66 -0.34 2.24", "imaginary_wavenumber_cm⁻¹": 103}, "end": {"hydrogen_is": "H on metal", "hydrogen": [{"nearest_O_Å": 2.192, "its_metals": "Ga at 1.50 Å (3 O)", "Bader_charge_e": -0.29}]}, "end_over_the_start_eV": {"r²SCAN": 0.47, "HSE06": 0.56, "DD-PBE0": 0.61, "HISS": 0.73, "HSE06, relaxed": 0.56}, "barrier_eV": {"r²SCAN": 0.71, "HSE06": 0.81, "DD-PBE0": 0.87, "HISS": 1.0, "HSE06, relaxed": 0.82}, "barrier's_range_across_methods": {"eV": 0.29, "percent_of_their_mean": 34}, "zero-point_change_eV": -0.06, "rates": {"100 °C": {"prefactor_THz": 17.0, "log10_of_the_rate_per_second": {"r²SCAN": 3.6, "HSE06": 2.2, "DD-PBE0": 1.5, "HISS": -0.2, "HSE06, relaxed": 2.1}, "range_in_decades": 3.9, "H's_rate_over_D's": 1.0}, "250 °C": {"prefactor_THz": 14.0, "log10_of_the_rate_per_second": {"r²SCAN": 6.3, "HSE06": 5.3, "DD-PBE0": 4.8, "HISS": 3.5, "HSE06, relaxed": 5.2}, "range_in_decades": 2.8, "H's_rate_over_D's": 1.0}, "400 °C": {"prefactor_THz": 13.0, "log10_of_the_rate_per_second": {"r²SCAN": 7.8, "HSE06": 7.0, "DD-PBE0": 6.6, "HISS": 5.6, "HSE06, relaxed": 7.0}, "range_in_decades": 2.1, "H's_rate_over_D's": 1.0}}}, {"hop": "from H on metal to a hydroxyl", "saddles_on_the_way": 1, "H_moves_Å": [2.68], "film's_change": {"furthest_move": "O by 0.88 Å", "move_over_0.5_Å": "2 O and 1 Ga", "bonds_broken": "1 Ga–O"}, "saddle": {"its_unstable_mode_moves_most": "H", "hydrogen": [{"nearest_O_Å": 1.188, "next_O_Å": 2.82, "between_those_O_Å": 3.07, "nearest_O's_metals": "Ga at 1.94 Å (4 O), Ga at 1.96 Å (4 O), Ga at 2.21 Å (5 O)", "Bader_charge_e": 0.26}], "atoms_within_3.5_Å_of_the_moving_H_xyz": "H 0.00 0.00 0.00; O 0.06 0.67 0.98; Ga -0.17 -0.85 -1.61; Ga -1.43 -0.34 1.71; Ga 0.11 2.45 0.18; O 0.59 2.25 -1.59; O 1.43 -0.50 -2.51; O -1.18 -2.24 1.62; Ga 1.30 0.22 2.75; O -1.95 1.81 -1.60; O 2.28 -1.15 1.91; Ga 1.94 1.26 -2.32; O -0.39 -0.49 3.30; O -0.47 -2.66 -2.02; O -1.50 2.99 0.81", "imaginary_wavenumber_cm⁻¹": 844}, "end": {"hydrogen_is": "a hydroxyl", "hydrogen": [{"nearest_O_Å": 0.968, "next_O_Å": 2.11, "between_those_O_Å": 2.98, "nearest_O's_metals": "Ga at 1.88 Å (4 O), Ga at 2.00 Å (5 O)", "Bader_charge_e": 0.6}], "trapped_electrons": {"of_the_highest_filled_level": "Ga with 3 O has 18% (and gains 0.63 e), Ga with 3 O has 16% (and gains 0.62 e)", "closest_of_those_metals": "Ga–Ga at 2.65 Å, against 3.36 in the perfect film"}}, "end_over_the_start_eV": {"r²SCAN": 0.25, "HSE06": 0.21, "DD-PBE0": 0.24, "HISS": 0.32, "HSE06, relaxed": 0.21}, "barrier_eV": {"r²SCAN": 1.11, "HSE06": 1.16, "DD-PBE0": 1.22, "HISS": 1.39, "HSE06, relaxed": 1.16}, "barrier's_range_across_methods": {"eV": 0.28, "percent_of_their_mean": 23}, "zero-point_change_eV": -0.09, "rates": {"100 °C": {"prefactor_THz": 150.0, "log10_of_the_rate_per_second": {"r²SCAN": -0.8, "HSE06": -1.4, "DD-PBE0": -2.3, "HISS": -4.6, "HSE06, relaxed": -1.5}, "range_in_decades": 3.8, "H's_rate_over_D's": 2.4}, "250 °C": {"prefactor_THz": 73.0, "log10_of_the_rate_per_second": {"r²SCAN": 3.2, "HSE06": 2.7, "DD-PBE0": 2.1, "HISS": 0.5, "HSE06, relaxed": 2.7}, "range_in_decades": 2.7, "H's_rate_over_D's": 1.8}, "400 °C": {"prefactor_THz": 53.0, "log10_of_the_rate_per_second": {"r²SCAN": 5.4, "HSE06": 5.1, "DD-PBE0": 4.6, "HISS": 3.3, "HSE06, relaxed": 5.0}, "range_in_decades": 2.1, "H's_rate_over_D's": 1.6}}}, {"hop": "from H on metal to a hydroxyl", "saddles_on_the_way": 1, "H_moves_Å": [1.91], "film's_change": {"furthest_move": "Ga by 0.50 Å"}, "saddle": {"its_unstable_mode_moves_most": "H", "hydrogen": [{"nearest_O_Å": 1.319, "next_O_Å": 2.47, "between_those_O_Å": 2.56, "nearest_O's_metals": "Ga at 1.89 Å (5 O), Ga at 1.94 Å (5 O), In at 2.23 Å (6 O)", "its_metals": "Ga at 1.77 Å (3 O)", "Bader_charge_e": 0.12}], "atoms_within_3.5_Å_of_the_moving_H_xyz": "H 0.00 0.00 0.00; O -0.68 0.99 -0.55; Ga 0.93 -1.42 -0.47; Ga -1.91 -0.36 -1.06; O 1.80 1.62 -0.48; O -0.49 -1.30 -2.09; O 1.44 0.07 2.20; Ga 1.45 1.74 1.35; Ga 0.35 2.08 -1.78; Ga -0.06 -0.98 2.66; O -0.22 2.31 1.83; O -3.01 0.54 0.37; O 2.61 -1.14 -1.19; In -1.94 2.47 0.54; O -2.45 -2.04 -0.52; O 0.73 -3.26 -0.73; Ga 3.18 0.62 -1.18; O 1.01 0.94 -3.16; O -1.87 -0.69 2.87", "imaginary_wavenumber_cm⁻¹": 1219}, "end": {"hydrogen_is": "a hydroxyl", "hydrogen": [{"nearest_O_Å": 0.972, "next_O_Å": 2.18, "between_those_O_Å": 2.55, "nearest_O's_metals": "Ga at 1.95 Å (5 O), Ga at 1.96 Å (5 O), In at 2.25 Å (6 O)", "Bader_charge_e": 0.56}], "trapped_electrons": {"of_the_highest_filled_level": "Ga with 3 O has 26% (and gains 0.88 e), Ga with 4 O has 11% (and gains 0.33 e)", "closest_of_those_metals": "Ga–Ga at 2.75 Å, against 3.36 in the perfect film"}}, "end_over_the_start_eV": {"r²SCAN": 0.64, "HSE06": 0.63, "DD-PBE0": 0.69, "HISS": 0.87, "HSE06, relaxed": 0.63}, "barrier_eV": {"r²SCAN": 1.2, "HSE06": 1.29, "DD-PBE0": 1.37, "HISS": 1.58, "HSE06, relaxed": 1.29}, "barrier's_range_across_methods": {"eV": 0.39, "percent_of_their_mean": 29}, "zero-point_change_eV": -0.1, "rates": {"100 °C": {"prefactor_THz": 460.0, "log10_of_the_rate_per_second": {"r²SCAN": -1.5, "HSE06": -2.7, "DD-PBE0": -3.9, "HISS": -6.7, "HSE06, relaxed": -2.7}, "range_in_decades": 5.2, "H's_rate_over_D's": 3.3}, "250 °C": {"prefactor_THz": 150.0, "log10_of_the_rate_per_second": {"r²SCAN": 2.6, "HSE06": 1.8, "DD-PBE0": 0.9, "HISS": -1.1, "HSE06, relaxed": 1.7}, "range_in_decades": 3.7, "H's_rate_over_D's": 2.1}, "400 °C": {"prefactor_THz": 94.0, "log10_of_the_rate_per_second": {"r²SCAN": 5.0, "HSE06": 4.3, "DD-PBE0": 3.7, "HISS": 2.1, "HSE06, relaxed": 4.3}, "range_in_decades": 2.9, "H's_rate_over_D's": 1.8}}}]}], "note_on_the_runs": "A run of rough relaxations has up to four, with the time of all and the steps of the longest.", "run_times": ["rough r²SCAN relaxations of a search, in our DFT code, 9 runs (180 atoms): 439 to 2,546 s each on 4 vCPUs (AMD EPYC, Intel Xeon).", "rough r²SCAN bands, with their saddles and descents, in our DFT code, 16 runs (180 atoms): 100 to 1,727 s each on 8 vCPUs (AMD EPYC, Intel Xeon).", "rough r²SCAN bands, with their saddles and descents, in our DFT code, 9 runs (180 atoms): 293 to 9,898 s each on 4 vCPUs (AMD EPYC, Intel Xeon).", "r²SCAN saddle search and single point, in our DFT code, 3 runs (180 atoms): 209 to 1,221 s each on 8 vCPUs (AMD EPYC, Intel Xeon).", "single points in HSE06, DD-PBE0, HISS, with the search for lower states, in our DFT code, 6 runs (180 atoms): 41 to 65 s each on one H100.", "HSE06 saddle search and single point, in our DFT code, 3 runs (180 atoms): 29 to 40 s each on one H100.", "r²SCAN relaxation and single point, in our DFT code, 3 runs (180 atoms): 170 to 188 s each on 8 vCPUs (AMD EPYC).", "HSE06 relaxation and single point, in our DFT code, 3 runs (180 atoms): 24 to 36 s each on one H100.", "the whole cell's rough r²SCAN force constants, by finite differences, in our DFT code, 4 runs (180 atoms): 199 to 270 s each on one H100."]}